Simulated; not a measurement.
{"material": "Pa-3 PdSb₂(111) on P6₃/mmc MoS₂(0001)", "family": "metals on semiconductors and insulators", "design": {"substrate": "MoS2", "film": "PdSb2", "fit": 1}, "method": "One abrupt interface between two stoichiometric slabs in vacuum, at 0 K, with the film strained to the substrate. Indices are on the axes of each space group's standard setting. Each crystal was relaxed beforehand in r²SCAN+rVV10 in VASP. The learned potential PET-MAD ranked its faces and endings, and with D3 chose the arrangement, and but for magnetic metals and some other magnets set the film's thinning and inner displacements and each slab's far face, which DFT holds as they are. r²SCAN+rVV10 in our DFT code (PAW, 480 eV, dipole correction) relaxed up to 6 Å on each side of the interface, and the same atoms of each slab alone, for up to three pairs of endings. The values are those of the pair with the highest work of separation less the cost of its two cuts, which is the potential's less what the bare slabs gain in DFT. That pair's bare film is then compared, by its shape, with a table, made once beforehand, of the substrates that this library's calculations relaxed for the same cut of its face. Here the most like of them lies clearly above the lowest in a cell that tiles this one, of those with no more paired anions. So the film is also started from that lowest slab, strained to fit, and relaxed and run in the same way as the search's. It ends 0.63 J/m² lower, so the work of separation, the film's bare levels and the dipole are that film's. Band edges are those of the unstrained bulk crystals in HSE06, plus any spin–orbit shift, lined up by the atoms' potentials in each slab's middle, and followed to the interface along any field there. The spin–orbit shifts of MoS₂ are from r²SCAN in VASP.", "check_against_measurements": {"summary": "The barriers were compared with published measurements on 249 pairs, whatever face was measured and with a pair's two barriers related by its measured gap, and were 0.45 eV off for electrons and 0.53 for holes (root mean square), with the largest misses on wide gaps. Their differences between two substrates under one metal beat predicting none, though for electrons only narrowly without the gaps of over 5 eV, but those between two metals on one substrate didn't: they were 0.44 eV off against 0.38, though 70% of those measured at 0.2 eV or more had the right sign. The works were compared with those of 62 pairs, mostly from liquid drops on ceramics or glass and then raised by 28% (the median by which the solid metals' calculated surface energies exceed their liquids' measured surface tensions), and were 0.76 J/m² too high on average, most of all on nitrides, SiC and diamond, and their differences were worse than predicting none (1.04 against 0.54 J/m²). The dipole is unchecked. Where two metals' barriers were calculated to differ by 0.65 eV or more, the measured difference was typically a third of that, so a ranking of metals is the calculation's, and may not hold in real contacts. The 25 electron barriers that were calculated at 0.6 eV or less, with 1.5 eV or more for holes, were 0.5 eV too low on average. About a fifth of the library was added after this comparison: most of its magnets, ordered alloys and semimetals, every crystal of over 24 atoms, and those with Pr, Nd or a noble gas. Eleven electron barriers with those metals, seven of them Cr's, were then 0.77 eV off, or 0.43 without Cr on BN, which was 2.2 eV too low. Three more were stopped unfinished.", "properties": {"electron barrier": {"bar": "missed, with an error in a change of substrate of 0.63 eV, against a bar of 0.40 and 1.31 for predicting no change", "least_change_taken_as_resolved": "0.65 eV"}, "hole barrier": {"bar": "missed, with an error in a change of substrate of 0.80 eV, against a bar of 0.40 and 1.71 for predicting no change", "least_change_taken_as_resolved": "0.8 eV"}}, "failed": {"a barrier's change between two metals on one substrate": "an error of 0.44 eV, against a bar of 0.40 and 0.38 for predicting no change", "work of separation": "an error in a change of 1.04 J/m², against a bar of 0.45 and 0.54 for predicting no change"}}, "known_limit": "Against measurements of liquid metals on crystals with a gap, this method's works of separation did worse than predicting no change. They are those of ideal, clean faces, and can be many times the measured ones, above all on diamond, SiC and nitrides.", "warnings": ["Nothing tests how far the two crystals would react in time, or whether this interface could be grown. Other faces, endings or oxygen contents can give very different values."], "caution": "Some of these results are doubtful; see the notes after them.", "substrate": {"formula": "MoS2", "space_group": "P6_3/mmc", "lattice_lengths_A": [3.175, 3.175, 12.402], "face": "(0001)", "cells_in_the_ending": 1, "outer_planes_before_relaxing": "S, Mo at 1.6 Å", "on_the_relaxed_bare_face": "each element's outermost atom lies at a depth of 0.0 Å for S and 1.6 Å for Mo", "hse06_gap_eV": 1.45, "r2scan_rvv10_gap_without_spin_orbit_coupling_eV": 1.01, "spin_orbit_coupling_included": true, "bare_ionisation_energy_eV": 5.73, "bare_electron_affinity_eV": 4.29}, "film": {"formula": "PdSb2", "space_group": "Pa-3", "lattice_lengths_A": [6.495, 6.495, 6.495], "face": "(111)", "cells_in_the_ending": 1, "outer_planes_before_relaxing": "Pd₄, Sb at 0.5 Å, Sb₃ at 1.4 Å, Sb₃ at 2.3 Å", "on_the_relaxed_bare_face": "each element's outermost atom lies at a depth of 0.0 Å for Sb and 1.1 Å for Pd", "note": "The lattice lengths are the unstrained crystal's, and the bare levels the strained film's.", "bare_work_function_eV": 4.63}, "fit": "1 cell of PdSb₂(111) on 9 of MoS₂(0001), with [01-1] along [11-20], in 78.6 Å² and 156 atoms; the film is strained by +3.7% and +3.7% in the plane and −3.9% along its normal", "values": {"electron_barrier_eV": null, "hole_barrier_eV": null, "work_of_separation_J_per_m2": null, "shortest_distance_across_A": 2.35, "interface_dipole_eV": null}, "standard_errors": {}, "definitions": {"electron_barrier_eV": "The substrate's conduction edge less the Fermi level.", "hole_barrier_eV": "The Fermi level less the substrate's valence edge.", "work_of_separation_J_per_m2": "The energy to part the interface into two relaxed slabs, with the film still strained.", "shortest_distance_across_A": "The shortest distance between an atom of the substrate and one of the film.", "interface_dipole_eV": "How far joining raises the film's levels against the substrate's, from where a common vacuum level puts them."}, "search": ["MoS₂ ends, before relaxing and in one cell of its face, in S, Mo at 1.6 Å", "PdSb₂ ends, before relaxing and in one cell of its face, in Pd₄, Sb at 0.5 Å, Sb₃ at 1.4 Å, Sb₃ at 2.3 Å"], "other_endings": ["with PdSb₂ ending in Sb, Pd₄ at 0.5 Å, Sb at 0.9 Å, Sb₃ at 1.9 Å, the search's own cells rank 0.03 J/m² behind in the same DFT, and that pair was taken no further", "with PdSb₂ ending in Sb₃, Sb₃ at 0.9 Å, Sb at 1.9 Å, Pd₄ at 2.3 Å, the search's own cells rank 0.36 J/m² behind in the same DFT, and that pair was taken no further"], "bonding": "shortest distance across 2.35 Å (Pd–S, the film's atom first); contacts within 1.17 times their covalent radii and 0.7 Å of both atoms' shortest: Pd–S 6.4 per nm² at 2.35–2.70 Å", "structure": {"cell_A": [[9.524, 0.0, 0.0], [-4.762, 8.248, 0.0], [0.0, 0.0, 51.2]], "symbols": "S Mo S S Mo S S Mo S S Mo S S Mo S S Mo S S Mo S S Mo S S Mo S S Mo S S Mo S S Mo S S Mo S S Mo S S Mo S S Mo S S Mo S S Mo S S Mo S S Mo S S Mo S S Mo S S Mo S S Mo S S Mo S S Mo S S Mo S S Mo S S Mo S S Mo S S Mo S S Mo S S Mo S S Mo S S Mo S S Mo S Sb Sb Sb Sb Sb Sb Sb Sb Pd Pd Pd Pd Sb Sb Sb Sb Sb Sb Sb Sb Pd Pd Pd Pd Sb Sb Sb Sb Sb Sb Sb Sb Pd Pd Pd Pd Sb Sb Sb Sb Sb Sb Sb Sb Pd Pd Pd Pd", "substrate_atoms": 108, "positions_from_the_learned_potential_A": [[1.59, 0.92, 6.67], [-0.0, 1.83, 8.22], [1.59, 0.92, 9.78], [-0.0, 1.83, 12.83], [1.59, 0.92, 14.38], [-0.0, 1.83, 15.94], [1.59, 0.92, 19.03], [-0.0, 1.83, 20.58], [1.59, 0.92, 22.14], [0.01, 1.84, 25.13], [1.58, 0.91, 26.7], [-0.01, 1.82, 28.27], [-0.0, 3.67, 6.67], [-1.59, 4.58, 8.22], [-0.0, 3.67, 9.78], [-1.59, 4.58, 12.83], [-0.0, 3.67, 14.38], [-1.59, 4.58, 15.94], [-0.0, 3.67, 19.03], [-1.59, 4.58, 20.58], [-0.0, 3.67, 22.14], [-1.58, 4.59, 25.13], [-0.02, 3.66, 26.71], [-1.61, 4.59, 28.27], [-1.59, 6.42, 6.67], [-3.18, 7.33, 8.22], [-1.59, 6.42, 9.78], [-3.17, 7.33, 12.83], [-1.59, 6.42, 14.38], [-3.17, 7.33, 15.94], [-1.59, 6.42, 19.03], [-3.17, 7.33, 20.58], [-1.59, 6.42, 22.14], [-3.17, 7.34, 25.13], [-1.6, 6.41, 26.69], [-3.18, 7.32, 28.25], [4.76, 0.92, 6.67], [3.17, 1.83, 8.22], [4.76, 0.92, 9.78], [3.17, 1.83, 12.83], [4.76, 0.92, 14.38], [3.17, 1.83, 15.94], [4.76, 0.92, 19.03], [3.17, 1.83, 20.58], [4.76, 0.92, 22.14], [3.16, 1.84, 25.14], [4.76, 0.93, 26.68], [3.17, 1.8, 28.27], [3.17, 3.67, 6.67], [1.59, 4.58, 8.22], [3.17, 3.67, 9.78], [1.59, 4.58, 12.83], [3.17, 3.67, 14.38], [1.59, 4.58, 15.94], [3.17, 3.67, 19.03], [1.59, 4.58, 20.58], [3.17, 3.67, 22.14], [1.59, 4.58, 25.17], [3.18, 3.65, 26.71], [1.58, 4.59, 28.25], [1.59, 6.42, 6.67], [-0.0, 7.33, 8.22], [1.59, 6.42, 9.78], [-0.0, 7.33, 12.83], [1.59, 6.42, 14.38], [-0.0, 7.33, 15.94], [1.59, 6.42, 19.03], [-0.0, 7.33, 20.58], [1.59, 6.42, 22.14], [-0.01, 7.33, 25.13], [1.58, 6.43, 26.7], [-0.03, 7.36, 28.25], [7.94, 0.92, 6.67], [6.35, 1.83, 8.22], [7.93, 0.92, 9.78], [6.35, 1.83, 12.83], [7.94, 0.92, 14.38], [6.35, 1.83, 15.94], [7.94, 0.92, 19.03], [6.35, 1.83, 20.58], [7.94, 0.92, 22.14], [6.35, 1.83, 25.1], [7.94, 0.94, 26.66], [6.36, 1.83, 28.23], [6.35, 3.67, 6.67], [4.76, 4.58, 8.22], [6.35, 3.67, 9.78], [4.76, 4.58, 12.83], [6.35, 3.67, 14.38], [4.76, 4.58, 15.94], [6.35, 3.67, 19.03], [4.76, 4.58, 20.58], [6.35, 3.67, 22.14], [4.75, 4.58, 25.14], [6.37, 3.66, 26.67], [4.8, 4.57, 28.23], [4.76, 6.42, 6.67], [3.17, 7.33, 8.22], [4.76, 6.42, 9.78], [3.17, 7.33, 12.83], [4.76, 6.42, 14.38], [3.17, 7.33, 15.94], [4.76, 6.42, 19.03], [3.17, 7.33, 20.58], [4.76, 6.42, 22.14], [3.17, 7.33, 25.13], [4.77, 6.42, 26.68], [3.19, 7.37, 28.23], [3.73, 5.83, 44.53], [2.28, 8.2, 43.46], [2.4, 3.38, 43.46], [-3.01, 5.9, 43.46], [4.94, 2.37, 42.47], [1.36, 0.35, 42.47], [0.13, 6.52, 42.47], [3.73, 5.83, 41.65], [3.73, 0.34, 41.11], [1.36, 4.46, 41.2], [6.11, 4.46, 41.2], [8.49, 0.32, 41.2], [-1.03, 3.08, 40.85], [-2.25, 6.5, 39.89], [6.14, 0.31, 39.88], [2.54, 2.43, 39.88], [4.96, 7.89, 38.91], [1.33, 5.85, 38.91], [4.9, 3.74, 38.91], [-1.03, 3.08, 37.98], [3.73, 5.83, 37.6], [6.11, 1.7, 37.6], [1.35, 1.7, 37.6], [-1.03, 5.83, 37.6], [3.73, 0.33, 37.22], [2.52, 3.77, 36.29], [6.12, 5.8, 36.29], [2.56, 7.91, 36.29], [0.19, 5.13, 35.31], [6.1, 3.1, 35.31], [0.14, 1.0, 35.31], [3.72, 0.33, 34.38], [-1.04, 3.08, 33.97], [-3.4, 7.21, 34.0], [1.32, 7.23, 34.01], [3.74, 3.05, 34.01], [3.73, 5.83, 33.89], [7.32, 1.02, 32.61], [1.35, 3.04, 32.67], [-2.26, 5.13, 32.62], [4.91, 2.33, 31.69], [1.43, 0.32, 31.69], [0.08, 6.57, 31.73], [3.68, 5.84, 31.1], [3.76, 0.32, 30.4], [1.43, 4.62, 30.61], [5.86, 4.5, 30.48], [8.61, 0.12, 30.47]], "relaxed_positions_A": [[1.59, 0.92, 6.67], [-0.0, 1.83, 8.22], [1.59, 0.92, 9.78], [0.0, 1.83, 12.83], [1.59, 0.92, 14.38], [0.0, 1.83, 15.94], [1.59, 0.92, 19.03], [0.0, 1.83, 20.58], [1.59, 0.92, 22.14], [-0.0, 1.83, 25.2], [1.57, 0.9, 26.77], [-0.03, 1.81, 28.34], [-0.0, 3.67, 6.67], [-1.59, 4.58, 8.22], [-0.0, 3.67, 9.78], [-1.59, 4.58, 12.83], [0.0, 3.67, 14.38], [-1.59, 4.58, 15.94], [0.0, 3.67, 19.03], [-1.59, 4.58, 20.58], [0.0, 3.67, 22.14], [-1.59, 4.58, 25.2], [-0.02, 3.65, 26.77], [-1.62, 4.57, 28.33], [-1.59, 6.42, 6.67], [-3.18, 7.33, 8.22], [-1.59, 6.42, 9.78], [-3.17, 7.33, 12.83], [-1.59, 6.42, 14.38], [-3.17, 7.33, 15.94], [-1.59, 6.42, 19.03], [-3.17, 7.33, 20.58], [-1.59, 6.42, 22.14], [-3.19, 7.32, 25.2], [-1.61, 6.41, 26.76], [-3.19, 7.31, 28.33], [4.76, 0.92, 6.67], [3.17, 1.83, 8.22], [4.76, 0.92, 9.78], [3.17, 1.83, 12.83], [4.76, 0.92, 14.38], [3.17, 1.83, 15.94], [4.76, 0.92, 19.03], [3.17, 1.83, 20.58], [4.76, 0.92, 22.14], [3.15, 1.83, 25.22], [4.75, 0.92, 26.75], [3.16, 1.79, 28.35], [3.17, 3.67, 6.67], [1.59, 4.58, 8.22], [3.17, 3.67, 9.78], [1.59, 4.58, 12.83], [3.17, 3.67, 14.38], [1.59, 4.58, 15.94], [3.17, 3.67, 19.03], [1.59, 4.58, 20.58], [3.17, 3.67, 22.14], [1.58, 4.58, 25.24], [3.16, 3.65, 26.79], [1.56, 4.57, 28.34], [1.59, 6.42, 6.67], [-0.0, 7.33, 8.22], [1.59, 6.42, 9.78], [0.0, 7.33, 12.83], [1.59, 6.42, 14.38], [0.0, 7.33, 15.94], [1.59, 6.42, 19.03], [0.0, 7.33, 20.58], [1.59, 6.42, 22.14], [-0.01, 7.32, 25.21], [1.57, 6.42, 26.78], [-0.04, 7.35, 28.32], [7.94, 0.92, 6.67], [6.35, 1.83, 8.22], [7.93, 0.92, 9.78], [6.35, 1.83, 12.83], [7.94, 0.92, 14.38], [6.35, 1.83, 15.94], [7.94, 0.92, 19.03], [6.35, 1.83, 20.58], [7.94, 0.92, 22.14], [6.33, 1.82, 25.17], [7.92, 0.92, 26.73], [6.34, 1.83, 28.29], [6.35, 3.67, 6.67], [4.76, 4.58, 8.22], [6.35, 3.67, 9.78], [4.76, 4.58, 12.83], [6.35, 3.67, 14.38], [4.76, 4.58, 15.94], [6.35, 3.67, 19.03], [4.76, 4.58, 20.58], [6.35, 3.67, 22.14], [4.74, 4.57, 25.21], [6.35, 3.65, 26.73], [4.79, 4.56, 28.31], [4.76, 6.42, 6.67], [3.17, 7.33, 8.22], [4.76, 6.42, 9.78], [3.17, 7.33, 12.83], [4.76, 6.42, 14.38], [3.17, 7.33, 15.94], [4.76, 6.42, 19.03], [3.17, 7.33, 20.58], [4.76, 6.42, 22.14], [3.15, 7.32, 25.2], [4.75, 6.41, 26.76], [3.17, 7.37, 28.31], [3.73, 5.85, 44.65], [2.27, 8.22, 43.57], [2.4, 3.4, 43.57], [-3.02, 5.92, 43.57], [4.93, 2.4, 42.58], [1.36, 0.38, 42.58], [0.13, 6.54, 42.58], [3.72, 5.85, 41.76], [3.73, 0.36, 41.23], [1.35, 4.48, 41.32], [6.1, 4.49, 41.32], [8.49, 0.34, 41.31], [-1.04, 3.1, 40.97], [-2.25, 6.52, 40.0], [6.14, 0.33, 40.0], [2.54, 2.45, 40.0], [4.95, 7.91, 39.03], [1.33, 5.88, 39.02], [4.9, 3.76, 39.02], [-1.04, 3.1, 38.1], [3.72, 5.85, 37.72], [6.1, 1.73, 37.72], [1.34, 1.73, 37.72], [-1.04, 5.85, 37.72], [3.72, 0.35, 37.34], [2.51, 3.8, 36.41], [6.11, 5.82, 36.41], [2.55, 7.93, 36.41], [0.18, 5.16, 35.43], [6.1, 3.12, 35.42], [0.13, 1.02, 35.42], [3.73, 0.36, 34.51], [-1.05, 3.09, 34.08], [-3.4, 7.25, 34.12], [1.31, 7.25, 34.13], [3.74, 3.07, 34.12], [3.75, 5.87, 33.95], [7.28, 1.03, 32.7], [1.37, 3.07, 32.75], [-2.25, 5.19, 32.72], [4.91, 2.36, 31.78], [1.42, 0.34, 31.8], [0.12, 6.59, 31.83], [3.75, 5.87, 31.17], [3.74, 0.33, 30.52], [1.48, 4.67, 30.69], [5.89, 4.53, 30.58], [8.64, 0.14, 30.57]], "largest_force_eV_per_A": 0.074}, "notes_on_the_results": {"warnings": ["Alone, the slab of PdSb₂ has rearranged, moving an atom of Pd by 3.4 Å. Its bare levels are that slab's, and the work is measured against it.", "The joined cell is the search's own, and wasn't started again from the lower bare film, so it may not be the lowest. A lower one would have a higher work, and could have another line-up and dipole.", "The comparison with measurements had each search's own bare slabs and joined cell, so it doesn't test a work that is found this way."], "why_null": "Values of electron_barrier_eV, hole_barrier_eV, work_of_separation_J_per_m2 and interface_dipole_eV that aren't known to be sound are left out."}, "run_times": ["structure search with the learned potential PET-MAD and D3 (156 atoms): 258 s on 16 vCPUs (AMD EPYC).", "r²SCAN+rVV10 potentials and edges of a bulk crystal in our DFT code (6 atoms): 5 s on 16 vCPUs (Intel Xeon).", "HSE06 band edges of a bulk crystal in our DFT code (6 atoms): 6 s on 16 vCPUs (AMD EPYC).", "r²SCAN+rVV10 relaxation of a slab in our DFT code, 7 runs (48 to 156 atoms): 42 to 677 s each on 16 vCPUs (Intel Xeon).", "r²SCAN+rVV10 single point of a slab in our DFT code, 7 runs (48 to 156 atoms): 71 to 511 s each on 16 vCPUs (Intel Xeon).", "r²SCAN+rVV10 relaxation of the film that starts from the table's slab in our DFT code (48 atoms): 115 s on 16 vCPUs (Intel Xeon).", "r²SCAN+rVV10 single point of the film that starts from the table's slab in our DFT code (48 atoms): 106 s on 16 vCPUs (Intel Xeon).", "HSE06 band edges of MoS₂, at listed points and over the zone, in our DFT code (6 atoms): 10 s on 16 vCPUs (AMD EPYC)."]}